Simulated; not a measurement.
{"formula": "Cm6OsBr10", "space_group": "P-1", "property": "altermagnetism and spin splitting", "method": {"name": "r²SCAN+rVV10", "program": "dft", "known_error": "Its classing of a given order agreed with a second analysis for all 137 antiferromagnets in our tests, so it is as sure as the calculated order and structure."}, "notes": ["The values leave out spin–orbit coupling.", "The remaining notes are on the crystal's structure and ground state.", "Nearly all the compounds of Cm from which the hull is built are copies of like elements' compounds, so a missing competing phase is likelier than usual.", "r²SCAN+rVV10 can choose the wrong magnetic order, or give one to a crystal that really has none."], "caution": "The crystal's structure or ground state is in some doubt; see the notes after the results.", "structure": {"cell": {"a": 7.469, "b": 9.245, "c": 9.229, "alpha": 109.37, "beta": 97.45, "gamma": 106.99}, "sites": [["Cm", "2i", 0.0201, 0.6964, 0.9031], ["Cm", "2i", 0.122, 0.0417, 0.7503], ["Cm", "2i", 0.3795, 0.1506, 0.1914], ["Os", "1a", 0, 0, 0], ["Br", "2i", 0.0949, 0.3704, 0.8228], ["Br", "2i", 0.1861, 0.7255, 0.6339], ["Br", "2i", 0.2693, 0.0836, 0.4633], ["Br", "2i", 0.3757, 0.4769, 0.2831], ["Br", "2i", 0.4482, 0.8207, 0.0858]], "relaxed_in": "r²SCAN+rVV10", "starting_structure": "a guess, made by putting other elements into another crystal's structure, with its cell estimated from like compounds, by learned potentials and a fit to DFT's volumes"}, "values": {"is_altermagnet": false, "largest_spin_moment_within_a_sphere_μB": 6.82}, "ground_state": {"method": "r²SCAN+rVV10", "program": "dft", "energy_above_hull_meV_per_atom": 10, "magnetic_order": "antiferromagnetic"}, "notes_on_the_results": {"notes": ["In the calculated order, spins are parallel out to 4.01 Å, and opposed in all of the Cm2–Cm2 pairs at 4.46 Å and in all of the Cm1–Cm1 pairs at 4.50 Å. An element's sites are numbered as they come in the structure. The real crystal's pattern can be another.", "It isn't an altermagnet, since a translation takes one spin's atoms to the other's, which makes the two spins' bands the same at every k-point. None of the orders that were searched is one.", "The remaining notes are on the crystal's structure and ground state.", "The ground state's band edges weren't searched for again with spin–orbit coupling, so its gap with that may be too wide.", "In r²SCAN+rVV10, a gap as narrow as this crystal's is often half the real one, or less."]}}